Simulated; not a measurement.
{"formula": "La8Sn5As", "space_group": "I-4", "property": "plasma frequency and Fermi velocity", "method": {"name": "r²SCAN", "program": "The DFT code and BoltzTraP2 26.3.1", "known_error": "In our tests on 28 metals, its plasma frequencies missed the measured ones by 13% in the median and were mostly too high, most of all in the magnets Fe and FeSn, at 1.7 and 2.6 times the measured."}, "notes": ["BoltzTraP2 interpolated the bands from 186 irreducible k-points. The sums over the Fermi surface are at 300 K, without spin–orbit coupling. The plasma frequency is Drude's, unscreened. All electrons are taken to have one mean free path λ, which isn't calculated. Correlations that make electrons heavier are left out."], "values": {"plasma_frequency_eV": 1.25, "rms_fermi_velocity_1e5_m_per_s": 1.43, "resistivity_times_mean_free_path_1e-16_ohm_m2": 49.8, "lowest_plasma_frequency_eV": 0.99, "highest_plasma_frequency_eV": 1.37, "resistivity_times_mean_free_path_along_best_axis_1e-16_ohm_m2": 42.9, "resistivity_times_mean_free_path_along_worst_axis_1e-16_ohm_m2": 72.9}, "structure": {"cell": {"a": 9.729, "c": 9.782}, "sites": [["La", "8g", 0.0702, 0.3207, 0.9449], ["La", "8g", 0.0687, 0.1907, 0.3028], ["Sn", "2a", 0, 0, 0], ["Sn", "8g", 0.1237, 0.2488, 0.6253], ["As", "2c", 0, 0.5, 0.25]], "relaxed_in": "r²SCAN", "starting_structure": "a guess, made by putting other elements into a known structure and scaling its cell"}, "ground_state": {"method": "r²SCAN", "program": "dft", "energy_above_hull_meV_per_atom": 25, "magnetic_order": "none"}, "notes_on_the_results": {"notes": ["The plasma frequency is 1.37 eV in the ab plane and 0.99 along c, with a root mean square of 1.25. On their own k-mesh, these sums have 0.97 states per eV and atom at the Fermi level.", "The resistivity times λ is 42.9 × 10⁻¹⁶ Ω m² in the ab plane and 72.9 along c, with a harmonic mean of 49.8."]}, "run_times": {"this_property": ["r²SCAN single point with band energies, 5 runs (14 atoms, 96 k-points): from 16 s (bands at 32 k-points) to 1.7 min (bands at 320 k-points) on 16 vCPUs (AMD EPYC), summing to 4.9 min.", "BoltzTraP2, band interpolation and Boltzmann transport, 3 runs (14 atoms, 9 bands): from 3 s (32 irreducible k-points) to 3 s (186 irreducible k-points) on 4 vCPUs (AMD EPYC), summing to 9 s.", "Together these used 78 vCPU-minutes."]}}